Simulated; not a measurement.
{"material": "Pm-3m LaPb₃(110) on R3m GeTe(11-20)", "family": "metals on semiconductors and insulators", "design": {"substrate": "GeTe", "film": "LaPb3", "fit": 1}, "method": "One abrupt interface between two stoichiometric slabs in vacuum, at 0 K, with the film strained to the substrate. Indices are on the axes of each space group's standard setting. Each crystal was relaxed beforehand in r²SCAN+rVV10 in VASP. The learned potential PET-MAD ranked its faces and endings, and with D3 chose the arrangement, and but for magnetic metals and some other magnets set the film's thinning and inner displacements and each slab's far face, which DFT holds as they are. r²SCAN+rVV10 in our DFT code (PAW, 480 eV, dipole correction) relaxed up to 6 Å on each side of the interface, and the same atoms of each slab alone, for up to three pairs of endings. The values are those of the pair with the highest work of separation less the cost of its two cuts, which is the potential's less what the bare slabs gain in DFT. Band edges are those of the unstrained bulk crystals in HSE06, plus any spin–orbit shift, lined up by the atoms' potentials in each slab's middle, and followed to the interface along any field there. The spin–orbit shifts of GeTe are HSE06's own, on that build. They're how far the whole zone's edges move, against the mean potential, when the coupling is turned on.", "check_against_measurements": {"summary": "The barriers were compared with published measurements on 249 pairs, whatever face was measured and with a pair's two barriers related by its measured gap, and were 0.45 eV off for electrons and 0.53 for holes (root mean square), with the largest misses on wide gaps. Their differences between two substrates under one metal beat predicting none, though for electrons only narrowly without the gaps of over 5 eV, but those between two metals on one substrate didn't: they were 0.44 eV off against 0.38, though 70% of those measured at 0.2 eV or more had the right sign. The works were compared with those of 62 pairs, mostly from liquid drops on ceramics or glass and then raised by 28% (the median by which the solid metals' calculated surface energies exceed their liquids' measured surface tensions), and were 0.76 J/m² too high on average, most of all on nitrides, SiC and diamond, and their differences were worse than predicting none (1.04 against 0.54 J/m²). The dipole is unchecked. Where two metals' barriers were calculated to differ by 0.65 eV or more, the measured difference was typically a third of that, so a ranking of metals is the calculation's, and may not hold in real contacts. The 25 electron barriers that were calculated at 0.6 eV or less, with 1.5 eV or more for holes, were 0.5 eV too low on average. About a fifth of the library was added after this comparison: most of its magnets, ordered alloys and semimetals, every crystal of over 24 atoms, and those with Pr, Nd or a noble gas. Eleven electron barriers with those metals, seven of them Cr's, were then 0.77 eV off, or 0.43 without Cr on BN, which was 2.2 eV too low. Three more were stopped unfinished.", "properties": {"electron barrier": {"bar": "missed, with an error in a change of substrate of 0.63 eV, against a bar of 0.40 and 1.31 for predicting no change", "least_change_taken_as_resolved": "0.65 eV"}, "hole barrier": {"bar": "missed, with an error in a change of substrate of 0.80 eV, against a bar of 0.40 and 1.71 for predicting no change", "least_change_taken_as_resolved": "0.8 eV"}}, "failed": {"a barrier's change between two metals on one substrate": "an error of 0.44 eV, against a bar of 0.40 and 0.38 for predicting no change", "work of separation": "an error in a change of 1.04 J/m², against a bar of 0.45 and 0.54 for predicting no change"}}, "known_limit": "Against measurements of liquid metals on crystals with a gap, this method's works of separation did worse than predicting no change. They are those of ideal, clean faces, and can be many times the measured ones, above all on diamond, SiC and nitrides. Our DFT code often warns that a k-mesh, which is shifted off Γ, lacks the crystal's symmetry. For 107 bulk crystals with that warning, the HSE06 gaps were within 0.1 eV of VASP's. Its effect on the slabs is untested.", "warnings": ["Nothing tests how far the two crystals would react in time, or whether this interface could be grown. Other faces, endings or oxygen contents can give very different values."], "caution": "Some of these results are doubtful; see the notes after them.", "substrate": {"formula": "GeTe", "space_group": "R3m", "lattice_lengths_A": [4.177, 4.177, 10.751], "face": "(11-20)", "cells_in_the_ending": 1, "outer_planes_before_relaxing": "GeTe, GeTe at 2.1 Å", "on_the_relaxed_bare_face": "each element's outermost atom lies at a depth of 0.0 Å for Te and 0.2 Å for Ge", "hse06_gap_eV": 0.6, "r2scan_rvv10_gap_without_spin_orbit_coupling_eV": 0.55, "spin_orbit_coupling_included": true, "bare_ionisation_energy_eV": 4.68, "bare_electron_affinity_eV": 4.08}, "film": {"formula": "LaPb3", "space_group": "Pm-3m", "lattice_lengths_A": [4.921, 4.921, 4.921], "face": "(110)", "cells_in_the_ending": 1, "outer_planes_before_relaxing": "LaPb, Pb₂ at 1.7 Å", "on_the_relaxed_bare_face": "each element's outermost atom lies at a depth of 0.0 Å for Pb and 0.4 Å for La", "note": "The lattice lengths are the unstrained crystal's, and the bare levels the strained film's.", "bare_work_function_eV": 3.32}, "fit": "3 cells of LaPb₃(110) on 4 of GeTe(11-20), with [1-11] along [1-10-1], in 103.7 Å² and 136 atoms; the film is strained by +3.0% and −2.0% in the plane and −0.7% along its normal", "values": {"electron_barrier_eV": 0.41, "hole_barrier_eV": 0.19, "work_of_separation_J_per_m2": 0.94, "shortest_distance_across_A": 2.79, "interface_dipole_eV": -1.17}, "standard_errors": {}, "definitions": {"electron_barrier_eV": "The substrate's conduction edge less the Fermi level.", "hole_barrier_eV": "The Fermi level less the substrate's valence edge.", "work_of_separation_J_per_m2": "The energy to part the interface into two relaxed slabs, with the film still strained.", "shortest_distance_across_A": "The shortest distance between an atom of the substrate and one of the film.", "interface_dipole_eV": "How far joining raises the film's levels against the substrate's, from where a common vacuum level puts them."}, "search": ["the learned potential PET-MAD, with D3's dispersion, relaxed 32 placings of 3 pairs of endings, and has a work of separation of 0.99 J/m² for this one", "GeTe ends, before relaxing and in one cell of its face, in GeTe, GeTe at 2.1 Å", "LaPb₃ ends, before relaxing and in one cell of its face, in LaPb, Pb₂ at 1.7 Å"], "other_endings": ["in the same DFT with LaPb₃ ending in Pb, LaPb at 1.7 Å (the cut goes through a plane of Pb₂, and leaves it partly filled, with Pb), which ranks 0.12 J/m² behind: electron barrier 0.53 eV, hole barrier 0.07 eV, dipole −0.70 eV and work of separation 0.85 J/m², with a bare work function of 3.91 eV for LaPb₃ and Pb–Ge nearest across (its joined cell's furthest atom, of Pb, moved 2.54 Å; less sure, for a rearranged joined cell, a rearranged bare slab and the start of a reaction or of mixing)", "in the same DFT with LaPb₃ ending in Pb₂, LaPb at 1.7 Å, which ranks 0.27 J/m² behind: electron barrier 0.47 eV, hole barrier 0.13 eV, dipole −0.57 eV and work of separation 0.66 J/m², with a bare work function of 3.98 eV for LaPb₃ and Pb–Ge nearest across (its joined cell's furthest atom, of Ge, moved 0.32 Å)"], "bonding": "shortest distance across 2.79 Å (Pb–Ge, the film's atom first); contacts within 1.17 times their covalent radii and 0.7 Å of both atoms' shortest: Pb–Ge 1.9 per nm² at 2.79–2.86 Å, La–Ge 2.9 per nm² at 3.07–3.35 Å, Pb–Te 1.0 per nm² at 3.10 Å, La–Te 4.8 per nm² at 3.21–3.62 Å", "structure": {"cell_A": [[8.639, 0.0, 0.0], [0.562, 12.004, 0.0], [0.0, 0.0, 50.4]], "symbols": "Ge Te Ge Te Ge Te Ge Te Ge Te Ge Te Ge Te Ge Te Ge Te Ge Te Ge Te Ge Te Ge Te Ge Te Ge Te Ge Te Ge Te Ge Te Ge Te Ge Te Ge Te Ge Te Ge Te Ge Te Ge Te Ge Te Ge Te Ge Te Ge Te Ge Te Ge Te Ge Te Ge Te Ge Te Ge Te Ge Te Ge Te Ge Te Ge Te Ge Te Ge Te Ge Te Ge Te Ge Te Pb Pb La Pb Pb Pb La Pb Pb Pb La Pb Pb Pb La Pb Pb Pb La Pb Pb Pb La Pb Pb Pb La Pb Pb Pb La Pb Pb Pb La Pb Pb Pb La Pb Pb Pb La Pb Pb Pb La Pb", "substrate_atoms": 88, "positions_from_the_learned_potential_A": [[4.3, 6.07, 7.83], [4.1, 2.76, 7.56], [2.08, 2.94, 9.44], [2.08, 5.78, 9.63], [4.51, 6.08, 11.9], [4.14, 2.79, 11.82], [2.28, 2.99, 13.89], [2.13, 5.79, 13.89], [4.58, 5.99, 15.98], [4.15, 2.79, 15.98], [2.28, 2.99, 18.06], [2.13, 5.79, 18.06], [4.58, 5.99, 20.15], [4.15, 2.79, 20.15], [2.28, 2.99, 22.24], [2.13, 5.79, 22.24], [4.44, 5.96, 24.3], [4.19, 2.79, 24.37], [2.12, 2.89, 26.46], [2.24, 5.78, 26.53], [4.36, 5.58, 28.36], [4.13, 2.86, 28.39], [4.02, 0.07, 7.83], [4.39, 8.76, 7.56], [2.36, 8.94, 9.44], [2.36, 11.78, 9.63], [4.23, 0.08, 11.9], [4.42, 8.8, 11.82], [2.56, 8.99, 13.89], [2.41, 11.8, 13.89], [4.86, 11.99, 15.98], [4.43, 8.8, 15.98], [2.56, 8.99, 18.06], [2.41, 11.8, 18.06], [4.86, 11.99, 20.15], [4.43, 8.8, 20.15], [2.56, 8.99, 22.24], [2.41, 11.8, 22.24], [4.27, 0.02, 24.24], [4.38, 8.77, 24.39], [2.46, 8.9, 26.44], [2.36, 11.82, 26.42], [4.82, 11.81, 28.54], [4.49, 8.96, 28.42], [8.62, 6.07, 7.83], [8.42, 2.76, 7.56], [6.4, 2.94, 9.44], [6.4, 5.78, 9.63], [8.83, 6.08, 11.9], [8.46, 2.79, 11.82], [6.6, 2.99, 13.89], [6.45, 5.79, 13.89], [8.9, 5.99, 15.98], [8.47, 2.79, 15.98], [6.6, 2.99, 18.06], [6.45, 5.79, 18.06], [8.9, 5.99, 20.15], [8.47, 2.79, 20.15], [6.6, 2.99, 22.24], [6.45, 5.79, 22.24], [8.82, 6.0, 24.23], [8.48, 2.77, 24.33], [6.53, 2.9, 26.36], [6.37, 5.73, 26.46], [8.58, 5.86, 28.4], [8.53, 2.69, 28.53], [8.34, 0.07, 7.83], [8.71, 8.76, 7.56], [6.68, 8.94, 9.44], [6.68, 11.78, 9.63], [8.55, 0.08, 11.9], [8.74, 8.8, 11.82], [6.88, 8.99, 13.89], [6.73, 11.8, 13.89], [9.18, 11.99, 15.98], [8.75, 8.8, 15.98], [6.88, 8.99, 18.06], [6.73, 11.8, 18.06], [9.18, 11.99, 20.15], [8.75, 8.8, 20.15], [6.88, 8.99, 22.24], [6.73, 11.8, 22.24], [9.14, 11.96, 24.31], [8.73, 8.78, 24.35], [6.74, 8.9, 26.46], [6.83, 11.76, 26.55], [8.5, 0.03, 28.29], [8.32, 8.54, 28.75], [2.78, 11.91, 42.83], [5.68, 9.86, 42.84], [2.69, 8.89, 41.09], [8.54, 10.88, 41.47], [5.63, 9.88, 39.49], [2.82, 11.91, 39.48], [8.55, 10.89, 37.76], [2.7, 8.89, 37.75], [2.83, 11.89, 36.02], [5.62, 9.89, 36.03], [2.69, 8.89, 34.44], [8.56, 10.95, 34.42], [5.48, 9.89, 32.63], [2.8, 11.84, 32.5], [8.45, 10.77, 31.1], [2.58, 8.86, 30.9], [5.29, 3.91, 42.83], [8.18, 1.86, 42.84], [5.2, 0.89, 41.09], [2.41, 2.88, 41.47], [8.14, 1.87, 39.49], [5.33, 3.91, 39.48], [2.41, 2.89, 37.76], [5.2, 0.89, 37.75], [5.33, 3.89, 36.02], [8.13, 1.88, 36.03], [5.15, 0.9, 34.38], [2.43, 2.91, 34.34], [8.05, 1.89, 32.62], [5.34, 3.95, 32.46], [2.27, 2.88, 31.0], [5.18, 0.75, 31.07], [8.36, 7.91, 42.83], [2.61, 5.86, 42.84], [8.26, 4.89, 41.09], [5.48, 6.88, 41.47], [2.57, 5.87, 39.49], [8.4, 7.91, 39.48], [5.48, 6.89, 37.76], [8.27, 4.89, 37.75], [8.4, 7.89, 36.02], [2.55, 5.89, 36.03], [8.28, 4.85, 34.43], [5.46, 6.83, 34.3], [2.63, 5.97, 32.48], [8.45, 7.86, 32.77], [5.67, 7.11, 30.82], [8.31, 5.05, 31.12]], "relaxed_positions_A": [[4.3, 6.07, 7.83], [4.1, 2.76, 7.56], [2.08, 2.94, 9.44], [2.08, 5.78, 9.63], [4.51, 6.08, 11.9], [4.14, 2.79, 11.82], [2.28, 2.99, 13.89], [2.13, 5.79, 13.89], [4.58, 5.99, 15.98], [4.15, 2.79, 15.98], [2.28, 2.99, 18.06], [2.13, 5.79, 18.06], [4.58, 5.99, 20.15], [4.15, 2.79, 20.15], [2.28, 2.99, 22.24], [2.13, 5.79, 22.24], [4.28, 5.97, 24.33], [4.21, 2.77, 24.34], [2.19, 3.05, 26.5], [2.16, 5.82, 26.44], [4.94, 5.67, 28.43], [4.23, 2.93, 28.42], [4.02, 0.07, 7.83], [4.39, 8.76, 7.56], [2.36, 8.94, 9.44], [2.36, 11.78, 9.63], [4.23, 0.08, 11.9], [4.42, 8.8, 11.82], [2.56, 8.99, 13.89], [2.41, 11.8, 13.89], [4.86, 11.99, 15.98], [4.43, 8.8, 15.98], [2.56, 8.99, 18.06], [2.41, 11.8, 18.06], [4.86, 11.99, 20.15], [4.43, 8.8, 20.15], [2.56, 8.99, 22.24], [2.41, 11.8, 22.24], [4.28, 0.03, 24.26], [4.37, 8.78, 24.38], [2.47, 8.91, 26.44], [2.38, 11.79, 26.41], [4.83, 11.83, 28.55], [4.47, 8.92, 28.47], [8.62, 6.07, 7.83], [8.42, 2.76, 7.56], [6.4, 2.94, 9.44], [6.4, 5.78, 9.63], [8.83, 6.08, 11.9], [8.46, 2.79, 11.82], [6.6, 2.99, 13.89], [6.45, 5.79, 13.89], [8.9, 5.99, 15.98], [8.47, 2.79, 15.98], [6.6, 2.99, 18.06], [6.45, 5.79, 18.06], [8.9, 5.99, 20.15], [8.47, 2.79, 20.15], [6.6, 2.99, 22.24], [6.45, 5.79, 22.24], [8.96, 5.95, 24.38], [8.52, 2.78, 24.29], [6.58, 2.93, 26.25], [6.37, 5.71, 26.17], [7.79, 5.79, 28.69], [8.58, 2.71, 28.5], [8.34, 0.07, 7.83], [8.71, 8.76, 7.56], [6.68, 8.94, 9.44], [6.68, 11.78, 9.63], [8.55, 0.08, 11.9], [8.74, 8.8, 11.82], [6.88, 8.99, 13.89], [6.73, 11.8, 13.89], [9.18, 11.99, 15.98], [8.75, 8.8, 15.98], [6.88, 8.99, 18.06], [6.73, 11.8, 18.06], [9.18, 11.99, 20.15], [8.75, 8.8, 20.15], [6.88, 8.99, 22.24], [6.73, 11.8, 22.24], [9.17, 11.96, 24.3], [8.74, 8.78, 24.38], [6.81, 8.91, 26.49], [6.81, 11.74, 26.55], [8.49, 0.08, 28.26], [8.34, 8.46, 28.8], [2.8, 11.96, 42.96], [5.69, 9.91, 42.97], [2.71, 8.94, 41.22], [8.56, 10.93, 41.59], [5.65, 9.92, 39.62], [2.84, 11.96, 39.61], [8.56, 10.94, 37.88], [2.71, 8.94, 37.88], [2.85, 11.94, 36.15], [5.64, 9.94, 36.15], [2.74, 8.96, 34.54], [8.6, 11.0, 34.51], [5.53, 9.99, 32.72], [2.84, 11.9, 32.58], [8.47, 10.75, 31.12], [2.7, 8.92, 31.01], [5.31, 3.96, 42.96], [8.2, 1.91, 42.97], [5.22, 0.94, 41.22], [2.43, 2.93, 41.59], [8.16, 1.92, 39.62], [5.35, 3.95, 39.61], [2.43, 2.94, 37.88], [5.22, 0.94, 37.88], [5.35, 3.94, 36.15], [8.14, 1.93, 36.15], [5.2, 0.98, 34.48], [2.44, 2.95, 34.43], [8.08, 1.91, 32.67], [5.41, 3.98, 32.56], [2.37, 2.9, 31.03], [5.24, 0.78, 31.07], [8.37, 7.96, 42.96], [2.63, 5.91, 42.97], [8.28, 4.94, 41.22], [5.5, 6.93, 41.59], [2.59, 5.92, 39.62], [8.41, 7.95, 39.61], [5.5, 6.94, 37.88], [8.29, 4.94, 37.88], [8.42, 7.94, 36.15], [2.57, 5.93, 36.15], [8.26, 4.88, 34.58], [5.48, 6.89, 34.46], [2.68, 5.98, 32.61], [8.53, 7.89, 32.84], [5.78, 7.15, 30.99], [8.43, 5.04, 31.3]], "largest_force_eV_per_A": 0.058}, "notes_on_the_results": {"warnings": ["The crystals have begun to react or mix, and the values include that. These atoms have lost at least half of their shortest bonds to their own crystal, and are bonded to the other: 1 Te of GeTe (from Ge to La).", "The comparison with measurements had no search of the whole zone, and took every spin–orbit shift from r²SCAN, so it doesn't test how the edges of GeTe are found here."]}, "run_times": ["structure search with the learned potential PET-MAD and D3 (136 atoms): 215 s on 16 vCPUs (AMD EPYC).", "r²SCAN+rVV10 potentials and edges of a bulk crystal in our DFT code (2 atoms): 11 s on 16 vCPUs (AMD EPYC).", "HSE06 band edges of a bulk crystal in our DFT code (2 atoms): 11 s on 16 vCPUs (AMD EPYC).", "r²SCAN+rVV10 relaxation of a slab in our DFT code, 7 runs (48 to 136 atoms): 58 to 2,605 s each on 16 vCPUs (Intel Xeon).", "r²SCAN+rVV10 single point of a slab in our DFT code, 3 runs (136 atoms): 189 to 253 s each on 60 vCPUs (Intel Xeon).", "r²SCAN+rVV10 single point of a slab in our DFT code, 4 runs (48 to 88 atoms): 73 to 219 s each on 16 vCPUs (Intel Xeon).", "HSE06 band edges of GeTe, at listed points and over the zone, in our DFT code (2 atoms): 11 s on 16 vCPUs (AMD EPYC).", "HSE06 band edges of GeTe over the zone, without and with spin–orbit coupling, each started from r²SCAN, in our DFT code (2 atoms): 110 s on 16 vCPUs (Intel Xeon)."]}